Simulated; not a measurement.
{"what": "One H atom of 5 eV hits a monolayer of WS₂, along the normal, as an ion from a plasma would", "aimed_at": "a point 0.1 Å from the highest W atom", "series": "Other records change one of the energy, the projectile, the angle, the aim and the surface.", "method": "Born–Oppenheimer dynamics on r²SCAN forces from plane-wave PAW DFT in VASP, at a cutoff of 400 eV, with the PAW files S_GW, W_sv_GW and H_GW, the Γ point, Gaussian smearing of 0.08 eV and no dipole correction. Our script moved the atoms by velocity Verlet, with a varying time step. The slab was relaxed in r²SCAN, to forces of 0.01 eV/Å, and starts at rest, with no thermal or zero-point motion. The H arrives as a neutral atom with 5 eV far from the surface, and stands for an ion that has been neutralised on its way in. It starts spin-polarised, and the total spin is free to change. Atoms over 7.1 Å to the side of the first contact have a weak friction, which takes up what would have spread sideways, unless the projectile has touched them or they're off their sites. Spin-polarised states are tried as atoms come loose. They're also tried every 70 steps while a bond is broken. From 33 fs on, up to 32 more trials come every four steps while a recoil of B, C, N, O, S, Se, Mo or W that has been torn from its bonds has no moment, or has come back with a high spin (when a lower one is tried), and up to 20 of them every ten steps while a bond is broken and there's no spin. A torn recoil counts as loose. If a trial's state is lower, and the atom or group that gains the moment is loose, that gets the difference back as motion, having been pulled back by too high a state. Otherwise the difference is lost. Whatever comes clear of the slab is taken out of the cell, and its energy is corrected for the rest of its way by calculating it and the slab apart. The run ends 60 fs after the last atom had 1 eV or was on its way out, or at a limit of time or steps. It goes on for up to 510 fs after the hardest collision while a halogen, or a projectile heavier than He, is driven in and most of the energy is potential, since it may then rebound. If a bond has changed, or the slab has gained or lost an atom, it's then relaxed with its back held, which is a sudden quench.", "surface": "The sheet has the bulk crystal's lattice, and hangs free. For this impact it was repeated sideways, to 2.25 times the area. The cell is W₃₆S₇₂, over 313 Å², and 3.1 Å thick.", "known_errors": "This is one trajectory, and no yield or mean. The first collision changes smoothly with the aim and the energy, but what leaves and what damage stays can change wholly with a shift of a few tenths of an Å, as a real surface's vibrations would bring. The surface is undamaged, where one under a plasma is soon disordered. The electrons stay in their ground state, so an ion's neutralisation energy and any heating of the electrons are left out. Along the part of its path that lies no more than 1 Å outside the slab, Lindhard and Scharff's formula puts the projectile's loss to them at 0.4 eV (7% of its energy), which is only a rough guide for so slow an atom, and ignores the slab's gap, which should lessen it. The usual cells' sizes and frictions were tested with the learned potential NEP89 and a ZBL repulsion, on 780 impacts of Ar at 25 to 75 eV on 13 surfaces, against cells of about 800 to 1,500 atoms, which for the amorphous ones were wider but no deeper. The projectile's fate was the same in 97%, and the energy that it kept differed by a mean 0.4% of the impact's. Where either cell lost an atom off its top, both lost as many in about 70%. The counts of broken bonds differed by 28% of their mean. The sheet has no substrate, which would stiffen it, and could catch or send back what passes through. This sort of impact hasn't been checked against measurements.", "depths": "Depths count down from the host's top, which is the highest atom of its own elements in the slab at rest, outside any loose molecule, and are negative above that. Bonds are judged by distance.", "first_atoms_near_the_line_of_flight_in_r²SCAN": [{"atom": "S", "depth_Å": 0.0, "off_the_line_by_Å": 1.77, "bonded_to": "3 W", "its_shortest_bond_Å": 2.41, "Bader_charge_e": -0.7}, {"atom": "S", "depth_Å": 0.0, "off_the_line_by_Å": 1.8, "bonded_to": "3 W", "its_shortest_bond_Å": 2.41, "Bader_charge_e": -0.7}, {"atom": "S", "depth_Å": 0.0, "off_the_line_by_Å": 1.93, "bonded_to": "3 W", "its_shortest_bond_Å": 2.41, "Bader_charge_e": -0.7}, {"atom": "W", "depth_Å": 1.56, "off_the_line_by_Å": 0.1, "bonded_to": "6 S", "its_shortest_bond_Å": 2.41, "Bader_charge_e": 1.41}], "the_hardest_collision": {"about": "The step with the greatest force on the projectile, before anything had left. Its potential energy counts from the slab at rest and the projectile far away, and is a single point in each method on r²SCAN's structures.", "fs": 10.6, "depth_Å": 0.41, "nearest_atom": "W", "distance_Å": 1.17, "r²SCAN_force_eV_per_Å": 23.8, "the_projectile's_kinetic_energy_eV": 0.05, "potential_energy_eV": {"r²SCAN": 4.95, "r²SCAN+rVV10": 4.92, "PBEsol": 4.74, "RPBE": 5.22}, "the_methods'_spread": "0.48 eV, which is 10% of the impact's energy"}, "starting_structure": {"about": "36 atoms at and beneath the first contact, relaxed in r²SCAN. All places are in Cartesian Å, with x and y from the aim, and z from the host's top. The line of flight crosses x = y = 0 at z = -1.56.", "cell": [[-9.512, 16.475, 0.0], [-9.512, -16.475, 0.0], [0.0, 0.0, 17.1]], "r²SCAN_gap_on_these_k-points_eV": 2.03, "atoms": ["S 1.49 -0.95 0.00", "S -0.09 1.80 0.00", "S -1.68 -0.95 0.00", "S 3.08 1.80 0.00", "S -0.09 -3.69 0.00", "S -3.26 1.80 0.00", "S 4.66 -0.95 0.00", "S 1.49 4.54 0.00", "S 3.08 -3.69 0.00", "S -1.68 4.54 0.00", "S -3.26 -3.69 0.00", "S -4.85 -0.95 0.00", "W -0.09 -0.03 -1.56", "W 3.08 -0.03 -1.56", "W 1.49 2.71 -1.56", "W 1.49 -2.78 -1.56", "W -1.68 2.71 -1.56", "W -1.68 -2.78 -1.56", "W -3.26 -0.03 -1.56", "W 4.66 2.71 -1.56", "W 4.66 -2.78 -1.56", "W -0.09 5.46 -1.56", "W -0.09 -5.53 -1.56", "W -4.85 2.71 -1.56", "S 1.49 -0.95 -3.13", "S -0.09 1.80 -3.13", "S -1.68 -0.95 -3.13", "S 3.08 1.80 -3.13", "S -0.09 -3.70 -3.13", "S -3.26 1.80 -3.13", "S 4.66 -0.95 -3.13", "S 1.49 4.54 -3.13", "S 3.08 -3.70 -3.13", "S -1.68 4.54 -3.13", "S -3.26 -3.70 -3.13", "S -4.85 -0.95 -3.13"]}, "run_times": ["r²SCAN relaxation in VASP (108 atoms): 1,420 s on 32 vCPUs (Intel Xeon).", "single points of a free atom or molecule in VASP, in several spin states (r²SCAN) (1 atoms): 30 s on 16 vCPUs (AMD EPYC).", "a leg of a r²SCAN trajectory in VASP, 5 runs (109 atoms): 2,717 to 8,699 s each on 32 vCPUs (AMD EPYC).", "single points in VASP (r²SCAN, r²SCAN+rVV10, PBEsol, RPBE), 2 runs (108 to 109 atoms): 535 to 7,525 s each on 32 vCPUs (AMD EPYC, Intel Xeon).", "single points of a free atom or molecule in VASP, in several spin states (r²SCAN, r²SCAN+rVV10, PBEsol, RPBE) (1 atoms): 65 s on 16 vCPUs (AMD EPYC).", "r²SCAN single point in VASP, with Bader's charges by critic2 (108 atoms): 315 s on 32 vCPUs (AMD EPYC)."]}